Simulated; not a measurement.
{"material": "I4/mmm Ba₂ZnN₂(001) on Fm-3m KF(100)", "family": "junctions of semiconductors and insulators", "design": {"substrate": "KF", "film": "Ba2ZnN2", "fit": 1}, "method": "One abrupt interface between two stoichiometric slabs in vacuum, at 0 K, with the film strained to the substrate. Indices are on the axes of each space group's standard setting. Each crystal was relaxed beforehand in r²SCAN+rVV10 in VASP. The learned potential PET-MAD ranked its faces and endings, and with D3 chose the arrangement, and but for magnetic metals and some other magnets set the film's thinning and inner displacements and each slab's far face, which DFT holds as they are. r²SCAN+rVV10 in our DFT code (PAW, 480 eV, dipole correction) relaxed up to 6 Å on each side of the interface, and the same atoms of each slab alone, for up to three pairs of endings. The values are those of the pair with the highest work of separation less the cost of its two cuts, which is the potential's less what the bare slabs gain in DFT. Band edges are those of the unstrained bulk crystals in HSE06, plus any spin–orbit shift from r²SCAN in VASP, lined up by the atoms' potentials in each slab's middle, and followed to the interface along any field there.", "check_against_measurements": {"summary": "The valence offsets were compared with published measurements on 103 pairs, whatever face was measured, and the conduction offsets on 40, many of them derived from measured gaps. They were 0.91 and 0.93 eV off (root mean square). Half of the valence offsets were within 0.38 eV, but 19 missed by over 1 eV, and the worst by 3.9 eV. Sorted afterwards, those with a face that is said to be made neutral by a partly filled plane, or with a warning of a field, did no better than predicting no change, and those with a gap of over 6 eV were about 1.2 eV off. The work and the dipole are unchecked. About a fifth of the library was added after this comparison: most of its magnets, ordered alloys and semimetals, every crystal of over 24 atoms, and those with Pr, Nd or a noble gas.", "properties": {"valence offset": {"bar": "missed, with a mean error in a change of 0.92 eV, against a bar of 0.35 and 1.76 for predicting no change", "least_change_taken_as_resolved": "0.95 eV"}, "conduction offset": {"bar": "missed, with a mean error in a change of 0.70 eV, against a bar of 0.35 and 1.42 for predicting no change", "least_change_taken_as_resolved": "0.95 eV"}}}, "known_limit": "Our DFT code often warns that a k-mesh, which is shifted off Γ, lacks the crystal's symmetry. For 107 bulk crystals with that warning, the HSE06 gaps were within 0.1 eV of VASP's. Its effect on the slabs is untested.", "warnings": ["Nothing tests how far the two crystals would react in time, or whether this interface could be grown. Other faces, endings or oxygen contents can give very different values."], "caution": "Some of these results are doubtful; see the notes after them.", "substrate": {"formula": "KF", "space_group": "Fm-3m", "lattice_lengths_A": [5.277, 5.277, 5.277], "face": "(100)", "cells_in_the_ending": 1, "outer_planes_before_relaxing": "KF, KF at 2.6 Å", "on_the_relaxed_bare_face": "each element's outermost atom lies at a depth of 0.0 Å for K and 0.0 Å for F", "hse06_gap_eV": 8.4, "r2scan_rvv10_gap_without_spin_orbit_coupling_eV": 6.93, "spin_orbit_coupling_included": false, "bare_ionisation_energy_eV": 7.69, "bare_electron_affinity_eV": -0.71}, "film": {"formula": "Ba2ZnN2", "space_group": "I4/mmm", "lattice_lengths_A": [4.146, 4.146, 12.914], "face": "(001)", "cells_in_the_ending": 1, "outer_planes_before_relaxing": "BaN, Zn at 2.0 Å", "on_the_relaxed_bare_face": "each element's outermost atom lies at a depth of 0.0 Å for Ba, 0.5 Å for N and 2.3 Å for Zn", "note": "The lattice lengths are the unstrained crystal's, and the bare levels the strained film's.", "hse06_gap_eV": 1.18, "r2scan_rvv10_gap_without_spin_orbit_coupling_eV": 0.67, "spin_orbit_coupling_included": true, "bare_ionisation_energy_eV": 2.2, "bare_electron_affinity_eV": 1.02}, "fit": "4 cells of Ba₂ZnN₂(001) on 5 of KF(100), with [100] along [01-3], in 69.6 Å² and 150 atoms; the film is strained by +0.6% and +0.6% in the plane and −0.1% along its normal", "values": {"valence_offset_eV": 6.75, "conduction_offset_eV": -0.47, "work_of_separation_J_per_m2": 0.4, "shortest_distance_across_A": 2.83, "interface_dipole_eV": 1.25, "alignment": "straddling (type I), with the lower conduction edge in Ba₂ZnN₂ and the higher valence edge in Ba₂ZnN₂"}, "standard_errors": {}, "definitions": {"valence_offset_eV": "The film's valence edge less the substrate's.", "conduction_offset_eV": "The film's conduction edge less the substrate's.", "work_of_separation_J_per_m2": "The energy to part the interface into two relaxed slabs, with the film still strained.", "shortest_distance_across_A": "The shortest distance between an atom of the substrate and one of the film.", "interface_dipole_eV": "How far joining raises the film's levels against the substrate's, from where a common vacuum level puts them."}, "search": ["the learned potential PET-MAD, with D3's dispersion, relaxed 32 placings, and has a work of separation of 0.54 J/m² for this one", "KF ends, before relaxing and in one cell of its face, in KF, KF at 2.6 Å", "Ba₂ZnN₂ ends, before relaxing and in one cell of its face, in BaN, Zn at 2.0 Å"], "other_endings": [], "bonding": "shortest distance across 2.83 Å (Ba–F, the film's atom first); contacts within 1.17 times their covalent radii and 0.7 Å of both atoms' shortest: Ba–F 5.7 per nm² at 2.83–2.99 Å, N–K 1.4 per nm² at 3.02 Å, Ba–K 5.7 per nm² at 3.33–3.49 Å", "structure": {"cell_A": [[3.731, 7.462, 0.0], [-7.462, 3.731, 0.0], [0.0, 0.0, 56.0]], "symbols": "K F K F K F K F K F K F K F K F K F K F K F K F K F K F K F K F K F K F K F K F K F K F K F K F K F K F K F K F K F K F K F K F K F K F K F Ba N Zn N Ba Ba N Zn N Ba Ba N Zn N Ba Ba N Zn N Ba Ba N Zn N Ba Ba N Zn N Ba Ba N Zn N Ba Ba N Zn N Ba Ba N Zn N Ba Ba N Zn N Ba Ba N Zn N Ba Ba N Zn N Ba Ba N Zn N Ba Ba N Zn N Ba Ba N Zn N Ba Ba N Zn N Ba", "substrate_atoms": 70, "positions_from_the_learned_potential_A": [[-3.73, 3.73, 6.82], [-1.87, 5.6, 6.84], [-1.86, 5.6, 9.47], [-3.73, 3.74, 9.46], [-3.73, 3.73, 12.11], [-1.87, 5.6, 12.11], [-1.87, 5.6, 14.75], [-3.73, 3.73, 14.75], [-3.73, 3.73, 17.39], [-1.87, 5.6, 17.39], [-1.89, 5.58, 19.98], [-3.78, 3.75, 20.09], [-3.85, 3.75, 22.63], [-1.92, 5.54, 22.88], [-3.73, 7.46, 6.82], [-1.87, 9.33, 6.84], [-1.86, 9.34, 9.47], [-3.73, 7.47, 9.46], [-3.73, 7.46, 12.11], [-1.87, 9.33, 12.11], [-1.87, 9.33, 14.75], [-3.73, 7.46, 14.75], [-3.73, 7.46, 17.39], [-1.87, 9.33, 17.39], [-1.86, 9.31, 20.0], [-3.72, 7.45, 20.18], [-3.67, 7.44, 22.8], [-1.76, 9.25, 22.88], [-3.73, 11.19, 6.82], [-5.6, 5.6, 6.84], [-5.59, 5.6, 9.47], [-7.46, 3.74, 9.46], [0.0, 0.0, 12.11], [-5.6, 5.6, 12.11], [-5.6, 5.6, 14.75], [0.0, 0.0, 14.75], [0.0, 0.0, 17.39], [-5.6, 5.6, 17.39], [-5.61, 5.63, 19.99], [-7.45, 3.73, 20.1], [-0.05, 0.07, 22.61], [-5.73, 5.65, 22.93], [0.0, 3.73, 6.82], [1.87, 5.6, 6.84], [1.87, 5.6, 9.47], [0.0, 3.74, 9.46], [-0.0, 3.73, 12.11], [1.87, 5.6, 12.11], [1.87, 5.6, 14.75], [-0.0, 3.73, 14.75], [-0.0, 3.73, 17.39], [1.87, 5.6, 17.39], [1.9, 5.58, 19.98], [0.0, 3.76, 20.12], [-0.05, 3.78, 22.68], [1.96, 5.6, 22.83], [0.0, 7.46, 6.82], [-1.87, 1.86, 6.84], [-1.86, 1.87, 9.47], [0.0, 7.47, 9.46], [-0.0, 7.46, 12.11], [-1.87, 1.87, 12.11], [-1.87, 1.87, 14.75], [-0.0, 7.46, 14.75], [-0.0, 7.46, 17.39], [-1.87, 1.87, 17.39], [-1.88, 1.89, 19.96], [-0.01, 7.42, 20.05], [0.08, 7.37, 22.53], [-1.96, 1.91, 22.58], [0.28, 5.32, 49.18], [3.08, 6.25, 48.81], [3.07, 6.24, 47.0], [3.06, 6.24, 45.18], [-5.34, 3.44, 45.04], [3.06, 6.24, 42.62], [-5.33, 3.44, 42.44], [0.26, 5.31, 40.62], [0.26, 5.31, 38.79], [3.06, 6.24, 38.61], [0.26, 5.31, 36.17], [3.06, 6.24, 35.99], [3.06, 6.24, 34.17], [3.06, 6.24, 32.34], [-5.33, 3.44, 32.16], [3.08, 6.25, 29.7], [-5.45, 3.46, 29.63], [0.26, 5.03, 27.86], [-4.54, 3.88, 26.17], [2.54, 5.7, 25.54], [-1.59, 1.59, 49.18], [1.21, 2.52, 48.81], [1.2, 2.51, 47.0], [1.19, 2.51, 45.18], [-3.47, 7.18, 45.04], [1.2, 2.51, 42.62], [-3.47, 7.17, 42.44], [-1.6, 1.58, 40.62], [-1.6, 1.58, 38.79], [1.2, 2.51, 38.61], [-1.6, 1.58, 36.17], [1.2, 2.51, 35.99], [1.2, 2.51, 34.17], [1.2, 2.51, 32.34], [-3.47, 7.17, 32.16], [1.21, 2.5, 29.72], [-3.59, 7.19, 29.6], [-1.62, 1.32, 27.82], [-2.77, 7.63, 26.12], [0.88, 1.92, 25.61], [-3.46, 7.19, 49.18], [-0.65, 8.12, 48.81], [-0.66, 8.11, 47.0], [-0.67, 8.11, 45.18], [-1.6, 1.58, 45.04], [-0.67, 8.11, 42.62], [-1.6, 1.58, 42.44], [-3.47, 7.17, 40.62], [-3.47, 7.17, 38.79], [-0.67, 8.11, 38.61], [-3.47, 7.18, 36.17], [-0.67, 8.11, 35.99], [-0.67, 8.11, 34.17], [-0.67, 8.1, 32.34], [-1.6, 1.58, 32.16], [-0.66, 8.09, 29.7], [-1.69, 1.66, 29.6], [-3.3, 7.36, 27.82], [2.26, 8.18, 26.13], [-0.57, 8.9, 25.5], [-5.32, 3.46, 49.18], [-2.52, 4.38, 48.81], [-2.53, 4.38, 47.0], [-2.54, 4.38, 45.18], [0.26, 5.31, 45.04], [-2.53, 4.38, 42.62], [0.26, 5.31, 42.44], [-5.33, 3.44, 40.62], [-5.33, 3.44, 38.79], [-2.53, 4.38, 38.61], [-5.33, 3.44, 36.17], [-2.53, 4.38, 35.99], [-2.53, 4.38, 34.17], [-2.53, 4.37, 32.34], [0.26, 5.31, 32.16], [-2.52, 4.36, 29.72], [0.18, 5.39, 29.63], [-5.1, 3.61, 27.86], [0.36, 4.44, 26.16], [-2.25, 5.11, 25.59]], "relaxed_positions_A": [[-3.73, 3.73, 6.82], [-1.87, 5.6, 6.84], [-1.86, 5.6, 9.47], [-3.73, 3.74, 9.46], [-3.73, 3.73, 12.11], [-1.87, 5.6, 12.11], [-1.87, 5.6, 14.75], [-3.73, 3.73, 14.75], [-3.73, 3.73, 17.39], [-1.87, 5.6, 17.39], [-1.9, 5.57, 20.06], [-3.79, 3.75, 20.05], [-3.88, 3.71, 22.71], [-1.93, 5.53, 22.76], [-3.73, 7.46, 6.82], [-1.87, 9.33, 6.84], [-1.86, 9.34, 9.47], [-3.73, 7.47, 9.46], [-3.73, 7.46, 12.11], [-1.87, 9.33, 12.11], [-1.87, 9.33, 14.75], [-3.73, 7.46, 14.75], [-3.73, 7.46, 17.39], [-1.87, 9.33, 17.39], [-1.87, 9.3, 20.07], [-3.72, 7.45, 20.09], [-3.66, 7.43, 22.94], [-1.75, 9.2, 22.75], [-3.73, 11.19, 6.82], [-5.6, 5.6, 6.84], [-5.59, 5.6, 9.47], [-7.46, 3.74, 9.46], [0.0, 0.0, 12.11], [-5.6, 5.6, 12.11], [-5.6, 5.6, 14.75], [0.0, 0.0, 14.75], [0.0, 0.0, 17.39], [-5.6, 5.6, 17.39], [-5.61, 5.64, 20.09], [-7.44, 3.74, 20.07], [-0.04, 0.11, 22.68], [-5.71, 5.68, 22.82], [0.0, 3.73, 6.82], [1.87, 5.6, 6.84], [1.87, 5.6, 9.47], [0.0, 3.74, 9.46], [0.0, 3.73, 12.11], [1.87, 5.6, 12.11], [1.87, 5.6, 14.75], [0.0, 3.73, 14.75], [0.0, 3.73, 17.39], [1.87, 5.6, 17.39], [1.92, 5.57, 20.04], [0.01, 3.78, 20.08], [-0.04, 3.82, 22.77], [2.01, 5.61, 22.72], [0.0, 7.46, 6.82], [-1.87, 1.86, 6.84], [-1.86, 1.87, 9.47], [0.0, 7.47, 9.46], [0.0, 7.46, 12.11], [-1.87, 1.87, 12.11], [-1.87, 1.87, 14.75], [0.0, 7.46, 14.75], [0.0, 7.46, 17.39], [-1.87, 1.87, 17.39], [-1.88, 1.9, 19.98], [0.01, 7.42, 20.01], [0.11, 7.35, 22.55], [-1.95, 1.93, 22.48], [0.31, 5.3, 49.1], [3.12, 6.23, 48.73], [3.1, 6.23, 46.92], [3.1, 6.22, 45.11], [-5.3, 3.43, 44.97], [3.1, 6.23, 42.54], [-5.29, 3.43, 42.37], [0.3, 5.29, 40.54], [0.3, 5.29, 38.71], [3.1, 6.22, 38.53], [0.3, 5.29, 36.09], [3.1, 6.22, 35.92], [3.1, 6.22, 34.09], [3.1, 6.22, 32.26], [-5.3, 3.43, 32.08], [3.12, 6.24, 29.63], [-5.37, 3.44, 29.5], [0.26, 5.1, 27.7], [-4.71, 3.75, 25.95], [2.58, 5.82, 25.48], [-1.55, 1.57, 49.1], [1.25, 2.5, 48.73], [1.24, 2.5, 46.92], [1.23, 2.49, 45.11], [-3.43, 7.16, 44.97], [1.23, 2.49, 42.54], [-3.43, 7.16, 42.37], [-1.56, 1.56, 40.54], [-1.56, 1.56, 38.71], [1.23, 2.49, 38.53], [-1.56, 1.56, 36.09], [1.23, 2.49, 35.92], [1.23, 2.49, 34.09], [1.24, 2.49, 32.26], [-3.43, 7.16, 32.08], [1.25, 2.51, 29.66], [-3.51, 7.18, 29.47], [-1.6, 1.38, 27.67], [-2.99, 7.5, 25.88], [0.95, 2.04, 25.59], [-3.42, 7.17, 49.1], [-0.61, 8.1, 48.73], [-0.63, 8.09, 46.92], [-0.63, 8.09, 45.11], [-1.57, 1.56, 44.97], [-0.63, 8.09, 42.54], [-1.56, 1.56, 42.37], [-3.43, 7.16, 40.54], [-3.43, 7.15, 38.71], [-0.63, 8.09, 38.53], [-3.43, 7.16, 36.09], [-0.63, 8.09, 35.92], [-0.63, 8.09, 34.09], [-0.63, 8.09, 32.26], [-1.56, 1.56, 32.08], [-0.63, 8.06, 29.64], [-1.63, 1.61, 29.48], [-3.34, 7.31, 27.66], [2.26, 8.38, 25.91], [-0.63, 8.75, 25.49], [-5.28, 3.44, 49.1], [-2.48, 4.37, 48.73], [-2.49, 4.36, 46.92], [-2.5, 4.36, 45.11], [0.3, 5.29, 44.97], [-2.5, 4.36, 42.54], [0.3, 5.29, 42.37], [-5.3, 3.43, 40.54], [-5.29, 3.42, 38.71], [-2.5, 4.36, 38.53], [-5.3, 3.43, 36.09], [-2.5, 4.36, 35.92], [-2.5, 4.36, 34.09], [-2.5, 4.36, 32.26], [0.3, 5.29, 32.08], [-2.5, 4.34, 29.65], [0.24, 5.34, 29.49], [-5.14, 3.56, 27.71], [0.32, 4.66, 25.93], [-2.33, 4.98, 25.52]], "largest_force_eV_per_A": 0.033}, "notes_on_the_results": {"warnings": ["The slab of KF carries a field, by which its levels are put 0.17 eV lower at the interface than in its middle. The values are less sure for that.", "Alone, the slab of Ba₂ZnN₂ has states deep in its gap, as a face that isn't fully reconstructed does. Its bare levels, the dipole and the work may therefore be far from a real surface's, and so may the line-up where the crystals hardly bond.", "The joined cell has next to no gap in r²SCAN, so the offsets depend on how the states there are filled."]}, "run_times": ["structure search with the learned potential PET-MAD and D3 (150 atoms): 286 s on 16 vCPUs (AMD EPYC).", "r²SCAN+rVV10 potentials and edges of a bulk crystal in our DFT code, 2 runs (2 to 5 atoms): 5 s each on 16 vCPUs (AMD EPYC).", "HSE06 band edges of a bulk crystal in our DFT code, 2 runs (2 to 5 atoms): 5 to 9 s each on 16 vCPUs (AMD EPYC, Intel Xeon).", "r²SCAN+rVV10 relaxation of a slab in our DFT code, 2 runs (80 to 150 atoms): 344 to 1,729 s each on 16 vCPUs (AMD EPYC, Intel Xeon).", "r²SCAN+rVV10 single point of a slab in our DFT code, 2 runs (80 to 150 atoms): 626 to 1,805 s each on 16 vCPUs (AMD EPYC, Intel Xeon).", "r²SCAN+rVV10 relaxation of a slab in our DFT code (70 atoms): 45 s on 16 vCPUs (Intel Xeon).", "r²SCAN+rVV10 single point of a slab in our DFT code (70 atoms): 47 s on 16 vCPUs (AMD EPYC)."]}